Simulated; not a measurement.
{"material": "amorphous Si₈₀Al₂₀ oxynitride with 32% N", "family": "silicate, aluminate and oxynitride glasses", "design": {"Al": 20, "Mg": 0, "Sr": 0, "La": 0, "Y": 0, "Sc": 0, "Ta": 0, "Ti": 0, "nitrogen": 32}, "nominal_atomic_percent": {"Si": 30.33, "Al": 7.58, "O": 42.22, "N": 19.87}, "method": "One small cell of this glass, which a learned potential quenched from the melt. r²SCAN in the DFT code relaxed the atoms without spin, in a cell whose volume the potential had set, and HSE06 was run on the result. A gap lies between a cell's highest filled and lowest empty levels at Γ, so tail and defect states count. The formation energy is from the elements' crystals and O₂ and N₂ molecules, with no correction. The quench is many orders of magnitude faster than any real melt's, and the glass has no hydrogen or pores, so a deposited film may be denser or lighter. This composition may crystallise, unmix or lose nitrogen when it is really melted.", "check_against_measurements": "None of these values has been checked against measurements.", "atoms_in_the_cell": {"Al": 6, "N": 16, "O": 35, "Si": 25}, "shows_crystalline_order": false, "formation_energy_ev_per_atom": -2.276, "r2scan_gap_ev": 2.626, "hse06_gap_ev": 3.559, "relaxation": {"converged": true, "steps": 6, "energy_change_ev": -0.159, "largest_force_left_ev_per_angstrom": 0.025}, "structure_from_the_learned_potential": {"cubic_cell_side_angstrom": 10.151, "positions_angstrom": {"Al": [[1.855, 9.128, 1.565], [5.46, 2.964, 2.606], [6.131, 9.957, 3.431], [2.185, 1.703, 9.833], [5.851, 5.468, 0.088], [7.922, 5.723, 7.792]], "N": [[0.246, 3.564, 6.226], [9.425, 6.928, 2.575], [8.432, 9.739, 3.056], [4.498, 4.84, 9.039], [9.726, 6.057, 7.478], [0.413, 8.7, 4.524], [8.71, 1.849, 7.6], [1.468, 1.928, 8.083], [5.109, 9.411, 6.954], [1.943, 5.364, 7.676], [9.551, 1.574, 4.086], [2.409, 9.697, 7.323], [2.404, 10.118, 3.058], [2.234, 7.599, 2.76], [2.066, 1.66, 5.177], [0.896, 5.996, 4.814]], "O": [[9.73, 3.488, 9.249], [3.825, 2.162, 9.836], [4.266, 4.76, 6.31], [1.487, 7.748, 8.89], [7.465, 9.696, 8.222], [5.552, 9.305, 1.933], [5.804, 6.35, 4.931], [1.389, 5.141, 2.318], [8.784, 9.855, 5.996], [4.001, 1.7, 6.902], [0.352, 6.031, 0.063], [2.106, 10.002, 10.057], [6.502, 1.688, 6.263], [7.3, 5.758, 9.374], [7.45, 4.218, 6.989], [7.742, 8.344, 0.87], [6.904, 7.376, 7.081], [5.619, 6.711, 1.263], [8.779, 1.84, 1.254], [3.864, 2.276, 2.841], [6.506, 8.828, 4.702], [0.156, 9.059, 1.206], [1.131, 2.422, 0.846], [4.684, 0.615, 4.595], [6.752, 1.577, 2.955], [3.917, 7.137, 7.467], [8.412, 6.974, 5.057], [5.647, 8.408, 9.462], [5.642, 3.953, 4.008], [3.17, 8.381, 5.204], [9.313, 4.279, 1.562], [5.618, 3.726, 0.928], [10.039, 9.751, 8.394], [3.489, 5.414, 3.945], [6.196, 2.599, 8.711]], "Si": [[0.562, 2.443, 4.986], [8.981, 8.485, 1.872], [3.607, 8.573, 6.763], [0.799, 6.285, 8.665], [7.191, 2.686, 7.407], [6.106, 8.197, 0.889], [6.883, 7.433, 5.354], [0.012, 5.673, 1.605], [0.708, 5.263, 6.408], [4.828, 5.072, 4.801], [3.212, 1.21, 3.827], [5.164, 0.815, 6.222], [10.143, 2.748, 7.835], [1.421, 9.322, 8.664], [6.254, 8.685, 7.997], [9.416, 9.957, 4.514], [3.681, 5.488, 7.666], [2.446, 1.244, 6.886], [8.398, 1.306, 2.721], [8.778, 0.164, 7.559], [4.941, 3.25, 9.551], [9.831, 7.108, 4.276], [2.099, 8.73, 4.02], [2.113, 6.047, 3.448], [9.803, 3.002, 0.671]]}}, "structure_relaxed_by_dft": {"cubic_cell_side_angstrom": 10.151, "positions_angstrom": {"Al": [[1.84, 9.121, 1.56], [5.44, 2.982, 2.606], [6.216, 9.928, 3.4], [2.185, 1.706, 9.857], [5.839, 5.476, 0.099], [7.926, 5.694, 7.844]], "N": [[0.244, 3.571, 6.233], [9.442, 6.922, 2.573], [8.38, 9.738, 3.062], [4.518, 4.835, 9.031], [9.72, 6.032, 7.514], [0.425, 8.714, 4.473], [8.712, 1.848, 7.594], [1.467, 1.944, 8.102], [5.095, 9.419, 6.953], [1.953, 5.367, 7.685], [9.583, 1.563, 4.051], [2.403, 9.704, 7.325], [2.425, 10.11, 3.042], [2.224, 7.585, 2.743], [2.045, 1.656, 5.186], [0.914, 6.016, 4.829]], "O": [[9.708, 3.497, 9.244], [3.829, 2.151, 9.84], [4.271, 4.777, 6.293], [1.492, 7.749, 8.897], [7.458, 9.702, 8.197], [5.595, 9.306, 1.916], [5.805, 6.375, 4.908], [1.373, 5.089, 2.347], [8.815, 9.886, 5.969], [3.994, 1.715, 6.907], [0.395, 6.008, 0.081], [2.092, 10.004, 10.052], [6.493, 1.697, 6.261], [7.307, 5.746, 9.418], [7.449, 4.213, 7.005], [7.76, 8.3, 0.852], [6.895, 7.373, 7.083], [5.598, 6.715, 1.273], [8.766, 1.854, 1.257], [3.84, 2.292, 2.838], [6.508, 8.848, 4.726], [0.136, 9.105, 1.238], [1.116, 2.427, 0.852], [4.67, 0.631, 4.602], [6.75, 1.591, 2.959], [3.907, 7.143, 7.475], [8.42, 7.02, 5.047], [5.664, 8.379, 9.451], [5.651, 3.964, 4.007], [3.156, 8.379, 5.207], [9.291, 4.282, 1.55], [5.614, 3.721, 0.924], [10.029, 9.737, 8.376], [3.496, 5.403, 3.918], [6.195, 2.591, 8.712]], "Si": [[0.527, 2.404, 5.041], [8.978, 8.47, 1.875], [3.597, 8.569, 6.762], [0.811, 6.279, 8.683], [7.181, 2.686, 7.411], [6.122, 8.178, 0.881], [6.885, 7.444, 5.365], [0.02, 5.653, 1.614], [0.71, 5.28, 6.422], [4.831, 5.091, 4.79], [3.217, 1.199, 3.814], [5.153, 0.821, 6.22], [10.142, 2.753, 7.846], [1.41, 9.323, 8.66], [6.243, 8.683, 7.982], [9.431, 9.955, 4.484], [3.696, 5.481, 7.667], [2.444, 1.252, 6.902], [8.386, 1.316, 2.716], [8.778, 0.161, 7.539], [4.94, 3.246, 9.55], [9.846, 7.114, 4.271], [2.117, 8.718, 3.996], [2.116, 6.035, 3.433], [9.793, 3.014, 0.665]]}}, "run_times": ["a learned potential's quench at 7 K/ps in LAMMPS, 4 melts to a run, 4 runs (398 to 401 atoms): 4,118 to 4,411 s each on 4 vCPUs (AMD EPYC).", "a learned potential's quench of 6 small cells in LAMMPS (79 atoms): 279 s on 4 vCPUs (AMD EPYC).", "r²SCAN relaxation, 6 runs (79 to 82 atoms): 23 to 38 s each on 16 vCPUs (Intel Xeon).", "r²SCAN single point, 6 runs (79 to 82 atoms): 7 to 19 s each on 16 vCPUs (Intel Xeon).", "HSE06 single point, 6 runs (79 to 82 atoms): 22 to 37 s each on 16 vCPUs (Intel Xeon)."]}